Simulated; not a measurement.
{"title": "Ordered monolayers of R–NH₂ (R = butyl) on bare monoclinic ZrO₂(-111)", "method": "Plane-wave PAW DFT in VASP 6.6.1, at 0 K with no vibrations. rev-vdW-DF2 relaxed the structures, and r²SCAN+rVV10, optB88-vdW and BEEF-vdW are single points on those. The three vdW-DFs use VASP's recommended PAW datasets at 500 eV, and r²SCAN+rVV10 harder ones at 600 eV. The single points have real-space projectors, a dipole correction and on a metal a finer mesh of k-points than the relaxations. Smearing is Gaussian, of 0.15 eV on a metal and otherwise 0.03, and energies are extrapolated to none. At each density, rigid molecules with extended chains were packed from random starts, the learned potential PET-MAD-S with D3 relaxed and varied the best of those, and DFT relaxed the lowest few. The free molecule is the lowest of up to four conformers, with its chain extended. A second search on the potential began from the lowest arrangements of the heads and their protons that it had found with ethyl tails. Where a layer seemed to lie too high it had a further start, which was built from a like layer with another tail or on a like face, or came from a longer search on the potential.", "known_errors": "This kind of calculation missed our marks against measured monolayers, each of which was compared at its measured density, or else at the one with the lowest energy per molecule. For 33 layers the change of work function was off by 0.5 to 0.6 eV (69 to 87%, by the functional), mostly too negative, which is about as poor as guessing one value. Only 8 of those were measured from a clean face, and there rev-vdW-DF2 was off by 0.4 eV (56%). The tilts of 22 were off by 23° (109%), mostly too large. The thicknesses of 13 were off by 18%, and the densities of 18 by 19%, both mostly too small. The energies are unchecked. A second, harder search of 55 random layers found a packing over 0.1 eV lower for 3 of them, by up to 0.3 eV (16%). It moved their changes of work function, which depend strongly on the packing, by about 0.14 eV (12%) on average, and by up to 1.6 eV. Finer k-points moved 16 layers' energies by at most 0.02 eV (0.3% on average). The layer is a perfect crystal with at most three molecules in its cell, on a flat face. So small a cell can space the heads unevenly, which overstates a layer's crowding. A real layer has disordered chains, domains and pinholes, and may rebuild the face, as thiolates do on Cu, Ag and Au by binding adatoms. The search started from the stated form of the head, with acidic protons free to move, so another form may be lower. No barrier to forming the layer, or to its falling apart, was calculated. The energies leave out the entropy that a gas loses on binding, and any solvent, so they don't by themselves say which density forms. ", "face": {"name": "bare monoclinic ZrO₂(-111)", "made": "The slab was cut from the bulk crystal, with 3 trilayers, of which the lowest is held. Its back is bare and relaxed. It keeps the lattice constants of r²SCAN+rVV10, and was relaxed again in each layer's own cell."}, "molecule": {"formula": "C₄H₁₁N", "smiles": "NCCCC", "R": "butyl"}, "equation": "R–NH₂ → RNH₂*", "notation": "* marks what is on the face, and a negative energy is downhill from the clean face and the gas. A tilt is from the face's normal, and the thickness runs from the clean face's highest atom to each molecule's highest, both other than H, and is averaged over the cell's molecules. The change of work function is that of the vacuum level over the face, against that under the slab. It leaves out band bending.", "layers": [{"molecules_per_nm²": 4.51, "area_per_molecule_Å²": 22.2, "molecules_in_the_cell": 2, "k_points": "3×3", "energy_of_the_equation_per_molecule_eV": {"rev-vdW-DF2": -1.3, "r²SCAN+rVV10": -1.4, "optB88-vdW": -1.48, "BEEF-vdW": -0.92}, "energy_per_area_in_rev-vdW-DF2_eV_per_nm²": -5.9, "change_of_work_function_eV": {"rev-vdW-DF2": -2.51, "r²SCAN+rVV10": -2.51, "optB88-vdW": -2.52, "BEEF-vdW": -2.47}, "tilt_of_each_tail_degrees": [11, 23], "thickness_Å": 5.8, "gauche_bonds_within_the_cell's_tails": 0, "each_molecule's_bonds_to_the_face_Å": ["N–Zr 2.41", "N–Zr 2.46"], "packings_relaxed_with_the_potential": 240, "DFT's_other_packings_above_it_eV_per_molecule": [0.03, 0.14]}, {"molecules_per_nm²": 2.25, "area_per_molecule_Å²": 44.3, "molecules_in_the_cell": 1, "k_points": "3×3", "energy_of_the_equation_per_molecule_eV": {"rev-vdW-DF2": -1.6, "r²SCAN+rVV10": -1.72, "optB88-vdW": -1.79, "BEEF-vdW": -1.18}, "energy_per_area_in_rev-vdW-DF2_eV_per_nm²": -3.6, "change_of_work_function_eV": {"rev-vdW-DF2": -1.35, "r²SCAN+rVV10": -1.35, "optB88-vdW": -1.35, "BEEF-vdW": -1.32}, "tilt_of_each_tail_degrees": [74], "thickness_Å": 3.0, "gauche_bonds_within_the_cell's_tails": 0, "each_molecule's_bonds_to_the_face_Å": ["N–Zr 2.39"], "packings_relaxed_with_the_potential": 201, "DFT's_other_packings_above_it_eV_per_molecule": [0.01, 0.07, 0.07]}], "between_the_densities": {"molecules_per_nm²_with_the_lowest_energy_per_molecule": {"rev-vdW-DF2": 2.25, "r²SCAN+rVV10": 2.25, "optB88-vdW": 2.25, "BEEF-vdW": 2.25}, "one_density_is_within_0.05_eV_of_the_lowest_in_every_method": true, "energy_of_each_added_molecule_eV": {"from 2.25 to 4.51 per nm²": {"rev-vdW-DF2": -1.0, "r²SCAN+rVV10": -1.1, "optB88-vdW": -1.2, "BEEF-vdW": -0.7}}, "note": "An added molecule's energy is a small difference between two layers, which magnifies their errors several times."}, "structure_of_one_layer": {"molecules_per_nm²": 4.51, "cell_Å": [[6.32, 3.705, 0.0], [-5.65, 3.705, 0.0], [0.0, 0.0, 36.0]], "atoms_Å": ["O -3.97 3.23 1.00 held", "O 5.03 4.15 1.45 held", "O -1.21 4.24 1.54 held", "Zr -2.44 2.35 1.90 held", "O 2.58 4.36 1.93 held", "Zr 3.83 2.60 2.15 held", "Zr 0.66 3.83 2.43 held", "O 1.80 2.03 2.14 held", "Zr 0.59 0.35 2.43 held", "O 0.23 5.85 2.95 held", "O -0.56 2.26 3.15 held", "O -3.38 3.10 3.50 held", "O 3.75 2.92 4.15", "O 1.03 3.90 4.52", "O 0.25 0.30 4.74", "Zr -0.11 5.77 5.06", "O -1.38 4.17 5.32", "Zr -0.28 2.28 5.33", "Zr -3.37 3.57 5.53", "O -2.25 1.72 5.55", "Zr 2.78 3.84 5.77", "O 1.79 1.87 6.11", "O 1.64 5.69 6.32", "O 4.59 3.03 6.63", "O -0.32 2.55 7.40", "O -3.09 3.60 7.75", "O 2.44 3.72 7.88", "Zr 1.42 1.77 8.40", "O 0.26 0.08 8.94", "Zr 2.04 5.71 8.51", "Zr 4.52 3.27 8.62", "O 0.02 5.14 8.62", "Zr -1.23 3.54 8.98", "O -2.32 1.55 9.28", "O -2.34 5.49 9.41", "O 0.44 2.72 9.90", "N 1.72 4.99 10.79", "C 0.86 5.71 11.74", "C 0.89 5.13 13.16", "C 0.16 6.00 14.18", "C 0.25 5.44 15.60", "H 1.29 4.04 10.56", "H 2.64 4.81 11.19", "H -0.16 5.70 11.34", "H 1.17 6.77 11.77", "H 0.46 4.10 13.16", "H 1.94 5.00 13.47", "H -0.90 6.11 13.88", "H 0.58 7.02 14.15", "H -0.20 4.43 15.66", "H 1.30 5.36 15.92", "H -0.28 6.08 16.32", "N -1.82 3.44 11.37", "C -2.66 4.42 12.10", "C -2.85 4.13 13.58", "C -3.65 5.23 14.28", "C -3.81 5.00 15.78", "H -2.24 2.51 11.34", "H -0.90 3.33 11.79", "H -3.63 4.50 11.58", "H -2.20 5.41 11.96", "H -3.36 3.15 13.71", "H -1.86 4.02 14.07", "H -4.64 5.32 13.80", "H -3.15 6.20 14.11", "H -4.32 4.05 15.99", "H -2.83 4.96 16.28", "H -4.39 5.80 16.26"]}, "run_times": ["rev-vdW-DF2 relaxation of a molecule in VASP, with the learned potential PET-MAD-S choosing the steps, 2 runs (16 atoms): 189 to 276 s each on 32 vCPUs (AMD EPYC).", "single points of a molecule in VASP, in rev-vdW-DF2, optB88-vdW, BEEF-vdW (16 atoms): 224 s on 32 vCPUs (AMD EPYC).", "single points of a molecule in VASP, in r²SCAN+rVV10 (16 atoms): 197 s on 32 vCPUs (Intel Xeon).", "search over packings with the learned potential PET-MAD-S and D3, 6 runs (56 to 68 atoms): 229 to 463 s each on 32 vCPUs (AMD EPYC, Intel Xeon).", "rev-vdW-DF2 relaxation in VASP, with the learned potential PET-MAD-S choosing the steps, 7 runs (52 to 68 atoms): 307 to 563 s each on 32 vCPUs (AMD EPYC, Intel Xeon).", "rev-vdW-DF2 relaxation in VASP, with the learned potential PET-MAD-S choosing the steps, 3 runs (36 atoms): 635 to 754 s each on 16 vCPUs (AMD EPYC).", "single points in VASP, in rev-vdW-DF2, optB88-vdW, BEEF-vdW, 2 runs (52 to 68 atoms): 425 to 548 s each on 32 vCPUs (AMD EPYC).", "single points in VASP, in r²SCAN+rVV10, 3 runs (36 to 68 atoms): 521 to 1,151 s each on 32 vCPUs (AMD EPYC).", "single points in VASP, in rev-vdW-DF2, with spin, 2 runs (52 to 68 atoms): 295 to 330 s each on 32 vCPUs (Intel Xeon).", "single points in VASP, in rev-vdW-DF2, optB88-vdW, BEEF-vdW (36 atoms): 695 s on 16 vCPUs (Intel Xeon).", "search over packings with the learned potential PET-MAD-S and D3, 6 runs (46 to 52 atoms): 144 to 423 s each on 16 vCPUs (AMD EPYC, Intel Xeon)."]}